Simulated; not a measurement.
{"formula": "RbEu2Cl6", "space_group": "P-31m", "property": "plasma frequency and Fermi velocity", "method": {"name": "r²SCAN+rVV10", "program": "The DFT code and BoltzTraP2 26.3.1", "known_error": "In our tests on 28 metals, its plasma frequencies missed the measured ones by 13% in the median and were mostly too high, most of all in the magnets Fe and FeSn, at 1.7 and 2.6 times the measured."}, "notes": ["BoltzTraP2 interpolated the bands from 252 irreducible k-points. The sums over the Fermi surface are at 300 K, without spin–orbit coupling. The plasma frequency is Drude's, unscreened. All electrons are taken to have one mean free path λ, which isn't calculated. Correlations that make electrons heavier are left out.", "These are the figures of the magnetic order that is given, and can change much with that order.", "The remaining notes are on the crystal's structure and ground state.", "r²SCAN can make the volume of a compound of divalent Eu 5% too small."], "caution": "Some of these results are doubtful; see the notes after them.", "structure": {"cell": {"a": 7.316, "c": 6.577}, "sites": [["Rb", "1a", 0, 0, 0], ["Eu", "2d", "1/3", "2/3", 0.5], ["Cl", "6k", 0.3732, 0, 0.267]], "relaxed_in": "r²SCAN+rVV10", "starting_structure": "a guess, made by putting other elements into another crystal's structure, and relaxing or resizing it with learned potentials"}, "values": {"plasma_frequency_eV": 0.22, "rms_fermi_velocity_1e5_m_per_s": 0.22, "resistivity_times_mean_free_path_1e-16_ohm_m2": 235, "lowest_plasma_frequency_eV": 0.08, "highest_plasma_frequency_eV": 0.26, "resistivity_times_mean_free_path_along_best_axis_1e-16_ohm_m2": 165, "resistivity_times_mean_free_path_along_worst_axis_1e-16_ohm_m2": null, "spin_polarisation_of_current_percent": 100}, "ground_state": {"method": "r²SCAN+rVV10", "program": "dft", "energy_above_hull_meV_per_atom": 33, "magnetic_order": "ferromagnetic", "kind_of_order_is_decided_in_this_method": false}, "notes_on_the_results": {"notes": ["The plasma frequency is 0.26 eV in the ab plane and 0.08 along c, with a root mean square of 0.22.", "The resistivity times λ is 165 × 10⁻¹⁶ Ω m² in the ab plane and 1500 along c, with a harmonic mean of 235. A product of over 999 isn't given as a value, since it is only rough, and the k-mesh's noise can make it far too low.", "The mean plasma frequency is 0.22 eV for the majority spin and 0.00 eV for the minority spin, which add in squares. In these sums the two spins have 1.28 and 0.00 states per eV and atom. With one relaxation time, the current's spin polarisation is 100%, in favour of the majority spin.", "A plasma frequency under 0.2 eV may be mostly the k-mesh's noise.", "r²SCAN+rVV10 puts europium's filled 4f states too high, so the real crystal may be a semiconductor, with no Fermi surface.", "The remaining notes are on the crystal's structure and ground state.", "The magnetic order is undecided, since the lowest states are too close to rank with confidence.", "r²SCAN puts europium's filled 4f states too high, which often closes a gap, and then makes its magnetic order unreliable. In that functional the crystal's electrons nearly fill whole bands, so the real one may well be a semiconductor.", "r²SCAN+rVV10 can choose the wrong magnetic order in a metal."]}, "run_times": {"this_property": ["r²SCAN+rVV10 single point with band energies, 5 runs (9 atoms, 324 k-points, spin-polarised): from 11 s (bands at 95 k-points) to 43 s (bands at 320 k-points) on 16 vCPUs, summing to 2.4 min.", "BoltzTraP2, band interpolation and Boltzmann transport, 3 runs (9 atoms, 5 bands): from 3 s (44 irreducible k-points) to 4 s (252 irreducible k-points) on 4 vCPUs (AMD EPYC), summing to 11 s.", "Together these used 40 vCPU-minutes."]}}